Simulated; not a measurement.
{"property": "local vibrational modes of a defect", "host": "wurtzite AlN", "formula": "AlN", "defect": "Ge on a site of Al paired with O on a site of N", "symbol": "Ge_Al–O_N", "charge": "0", "space_group_of_the_host": "P6_3mc", "series": ["Local modes of O on a site of N paired with another defect, in wurtzite AlN", "Local modes of Ge_Al–O_N in wurtzite AlN, by charge", "Local modes of Ge_Al–O_N(0) across hosts"], "method": "Every value is calculated by DFT, and not measured, in the plane-wave PAW program VASP 6.6.1, and is in the meta-GGA r²SCAN unless it's under another method's name. The cell has 72 sites, on the lattice of r²SCAN in our DFT code, with one mean-value k-point, a cutoff of 500 eV and the PAW files Al, Ge_d, N_GW_new and O_GW_new. Each run began with a rough one in PBEsol. The form and spin that it starts from were the lowest at this charge in HSE06, in a search of many sites, shapes and spins in our DFT code, on an earlier build, in which this charge is stable for some Fermi levels. That leaves out states whose carrier spreads into the host's bands. Such a search misses a lower form in about 4% of cases. r²SCAN relaxed that start, and moved the light atom (O#1) by ±0.02 Å along three axes. The other force constants began as the perfect supercell's in r²SCAN, with guessed springs for new bonds. Those that a local mode needs were then calculated, by further moves along it, until at least 95% of it lay along calculated moves. That analysis is by our own code. To compare methods, the screened hybrid HSE06 and the GGAs PBEsol and RPBE were each set to relax the defect in that cell, and to move one light atom there along its stiffest axis. All keep that one lattice. Each method's own would change its values. There is no dispersion term, spin–orbit coupling, temperature or zero-point expansion of the lattice.", "lab_check": "For modes of heavier atoms, r²SCAN passed a check against 45 measured lines in semiconductors, with none in an oxide. It found no mode for one. Its harmonic values of the rest were 2.0% off on average and 9% at worst, and its changes between defects in one host were 8% off, with the right sign in 269 of the 270 that were over 3%. HSE06 was about 2% off, and PBEsol and RPBE 3 to 4% too low. Over both H and heavier atoms, 45 isotope shifts were 4.6% off. Most of the measured lines were read in abstracts, reviews and tables, and no mode in a gap of the host's bands was among them.", "known_error": "In 95 defects in oxides, nitrides and other crystals with wide gaps, a cell of about twice this size changed local modes by 0.5% on average and 2.6% at most, but for one that relaxed otherwise. A 2×2×2 k-mesh changed those of about 120 defects by 0.2% on average and 3% at most. Harder PAW files at 950 eV changed 115 defects' modes by 0.5% on average and 7% at most. Moving every atom changed three defects' by at most 0.2%. A mode near a band's edge can count as local in one cell and not in another, and one can be missed if it's weakly localised, above all in a gap, or if it lies mostly on a displaced neighbour. Under 1,000 cm⁻¹ HSE06's values, which come from its forces, are now and then rough. ", "definitions": "A local mode here lies outside the perfect crystal's phonon bands (over 1% above their top, or in a gap and 2.5% clear of them), and has at least 30% of its kinetic energy on the light atoms and their neighbours. The defect's other atoms may have modes of their own, which are given apart, and only where they were calculated and lie over 2% above the bands. The point group is that of the atoms within about 3 Å of the defect, to 0.05 Å. Modes that it makes degenerate are given as one, at their mean, since the cell's shape and its k-points can split them, and can lower the point group too. Wavenumbers are harmonic unless they're called anharmonic, and are for each element's commonest isotope. Whether a mode shows in infrared absorption or Raman scattering isn't calculated. A light atom's force constants and own wavenumbers are with every other atom held, along its three principal axes, and aren't lines of a spectrum. Its quartiles are those of the wavenumbers among which its kinetic energy along that axis is shared once all atoms move. Inside the host's bands these are rough, since they rest mostly on the perfect crystal's force constants, and are no sharp lines. A small v is a vacancy.", "structure_in_r²SCAN": {"shape": "One Ge lies on a 4-fold site of Al, with 3 N at 1.99 Å. One O lies 0.82 Å from a 4-fold site of N, with 3 Al at 1.79 to 1.81 Å. Those two atoms are 2.66 Å apart.", "point_group": "Cs", "atoms_Å": {"O#1": "0.000 0.000 0.000", "Al#2": "-0.564 0.323 -1.667", "Al#3": "0.983 1.226 0.896", "Al#4": "-0.580 -1.462 0.895", "Ge#5": "-2.145 1.223 1.000"}, "largest_force_left_eV/Å": 0.01}, "electrons_in_r²SCAN": {"net_spin_μB": 0, "least_gap_within_one_spin_at_the_k_point_eV": 3.37, "energies_of_other_net_spins_above_it_unrelaxed_eV": {"2 μB": 2.75}}, "top_of_the_host's_phonon_bands_in_r²SCAN": "898 cm⁻¹, from the force constants of a perfect cell of 160 sites. Those lack the long-range field of the longest longitudinal optical waves, which may lie higher, or in a gap. Without that field a gap among the optical bands can also close, and a mode in it then isn't listed.", "local_modes": "In r²SCAN none was found about O#1, whose motion is shared among the host's own modes, or only weakly localised.", "light_atoms_in_r²SCAN": [{"atom": "O#1", "neighbours_Å": {"Al#2": 1.789, "Al#3": 1.808, "Al#4": 1.81}, "principal_axes": [{"axis": "0.34 -0.10 0.93", "force_constant_eV/Å²": 23.5, "own_wavenumber_cm⁻¹": 632, "quartiles_cm⁻¹": [420, 670, 760]}, {"axis": "0.48 0.87 -0.08", "force_constant_eV/Å²": 22.9, "own_wavenumber_cm⁻¹": 624, "quartiles_cm⁻¹": [410, 650, 760]}, {"axis": "0.81 -0.48 -0.35", "force_constant_eV/Å²": 9.3, "own_wavenumber_cm⁻¹": 398, "quartiles_cm⁻¹": [340, 370, 400]}]}], "own_wavenumber_of_O#1_along_its_stiffest_axis": {"by_method_cm⁻¹": {"r²SCAN": 632, "HSE06": 631, "PBEsol": 620, "RPBE": 621}, "methods'_range_as_%_of_their_mean": 1.8}, "bonds_by_method_Å": {"mean from O#1 to Al#2, Al#3 and Al#4": {"r²SCAN": 1.803, "HSE06": 1.802, "PBEsol": 1.808, "RPBE": 1.811}}, "host_crystal": {"primitive_cell_Å": ["3.1071 0.0000 0.0000", "-1.5536 2.6908 0.0000", "0.0000 0.0000 4.9789"], "supercell_matrices": {"72 sites": [[-3, -1, -1], [3, 1, -1], [0, -3, 1]]}}, "run_times": ["r²SCAN relaxation, force constants and local modes, in VASP, in the small cell (72 atoms): 528 s on 16 vCPUs (AMD EPYC).", "HSE06 relaxation and displacements, in VASP, in the small cell (72 atoms): 776 s on 16 vCPUs (AMD EPYC).", "PBEsol relaxation and displacements, in VASP, in the small cell (72 atoms): 93 s on 16 vCPUs (Intel Xeon).", "RPBE relaxation and displacements, in VASP, in the small cell (72 atoms): 113 s on 16 vCPUs (AMD EPYC).", "r²SCAN single point at another spin, in VASP, in the small cell (72 atoms): 81 s on 16 vCPUs (AMD EPYC)."]}